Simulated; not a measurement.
{"property": "ideal tensile strength", "host": "GaP", "host_structure": "zinc-blende", "load": "tension along [1 1 0]", "series": ["Ideal strengths of zinc-blende GaP", "The ideal strength of zinc-blende crystals in tension along [1 1 0]"], "definition": "The crystal is stretched along [1 1 0], which is z, with its atoms and the other five stresses relaxed. The x axis is along [0 0 1]. The ideal strength is the first peak of the true stress against the engineering strain, along a path that keeps the cell's periodicity and the symmetry that the load leaves. It is an upper bound for a crystal with no defects, and real ones usually fail far below it.", "method": "r²SCAN, PBEsol and RPBE each relaxed the crystal and followed its own path, in VASP 6.6.1 (a patched build), in a cell of 2 atoms with 5,832 k-points and Gaussian smearing of 0.1 eV. All values are from plane waves to 600 eV and the PAW datasets Ga_h and P_h. Stresses were corrected for the basis's Pulay stress. An optimiser of ours relaxed whatever the load's symmetry leaves free, until what was left should change the stress by about 1% or 0.02 GPa, though a point, even the peak, can be some 6% high where the crystal is about to give way. The highest point was then nudged, within that symmetry, and relaxed again more tightly. A fall of under 2% or 0.03 GPa isn't counted as a peak. The peak is the highest calculated point, so its strain can be off by half a step, and its stress can be about 2% low. HSE06 is a single point at r²SCAN's peak, on 125 k-points. Its stress is the slope of its energy along that path, with r²SCAN's change to the finer mesh added, so it only estimates its own peak. The runs had no spin, and at the highest stress a start from parallel moments found no lower state. r²SCAN's path was tested near its highest stress, and further back if it was unstable there. The test took the phonons by finite displacements (Phonopy), at the 16 wavevectors of a supercell of 32 atoms with 64 k-points, and long waves in every direction from the elastic constants under that stress. It misses instabilities at other wavevectors, and any that has healed by that strain. Wavevectors are in the conventional cell's reciprocal vectors. Gaps are those on the k-mesh. There is no spin–orbit coupling, zero-point motion or temperature.", "known_errors": "On the cases calculated so far, the main method missed its check against published measurements, most of them taken from abstracts or at second hand: the limit in tension should be at least the strength of the best whiskers, nanowires and sheets, and was 2.4 times that at the median of 31 axes. But it was over 10% below in 5, mostly fcc metals along [1 1 0], whose measurements are themselves doubtful. Over all, the order was right in 84% of the pairs whose measurements differ by over 30%. In a sample of cases, a finer k-mesh with less smearing moved most peaks by under 1%, but several metals' by up to 7%. Where a curve pauses, the mesh can also decide whether that pause counts as the first peak, and so change the value severalfold. Single points in a second code, our DFT code, on the same structures gave most peak stresses within 2%, and all over 1 GPa within 6%. Where PBEsol's peak was estimated in the same way as HSE06's, as a test, it missed that functional's own by 1% at the median, but by over 10% in a few cases.", "peak_stress_GPa": {"r2SCAN": 17.5, "PBEsol": 15.5, "RPBE": 14.4, "HSE06": 19.3}, "agreement": "The methods span 4.9 GPa, or 29% of their mean size.", "strain_at_the_peak_percent": {"r2SCAN": 25.0, "PBEsol": 21.2, "RPBE": 25.0}, "how_the_path_ends": {"r2SCAN, PBEsol and RPBE": "The stress passes through a smooth peak."}, "earlier_instability": "In r²SCAN no tested phonon or long wave is clearly unstable at a strain of 22.5%, where the stress is 99% of its highest.", "peak_stress_over_modulus_under_this_load_r2SCAN": 0.117, "unstrained_crystal": {"space_group": "F-43m (216)", "conventional_cell_to_which_the_indices_refer": {"r2SCAN": {"a_ang": 5.452}, "PBEsol": {"a_ang": 5.441}, "RPBE": {"a_ang": 5.555}}, "modulus_under_this_load_from_the_elastic_constants_r2SCAN_GPa": 149, "the_same_from_a_parabola_through_the_path's_first_three_points_r2SCAN_GPa": 147, "structure_r2SCAN": {"cell_ang": [[2.726, -1.928, 1.928], [2.726, 1.928, 1.928], [0.0, 0.0, 3.855]], "atoms_ang": ["Ga 0.000 0.000 0.000", "P 1.363 0.000 1.928"]}}, "path_r2SCAN": {"columns": ["strain_percent", "stress_GPa", "energy_meV_per_atom", "volume_change_percent", "strain_along_x_percent", "strain_along_y_percent", "the_Ga–P_bond_that_stretches_most_ang", "gap_eV"], "rows": ["0.0 | 0.0 | 0.0 | 0.0 | 0.0 | 0.0 | 2.361 | 1.85", "1.0 | 1.44 | 0.9 | 0.6 | -0.4 | 0.0 | 2.369 | 1.76", "2.5 | 3.48 | 5.6 | 1.4 | -1.1 | 0.0 | 2.382 | 1.58", "5.0 | 6.57 | 21.4 | 2.7 | -2.1 | 0.0 | 2.406 | 1.26", "7.5 | 9.19 | 45.7 | 3.9 | -3.3 | 0.0 | 2.431 | 0.97", "10.0 | 11.4 | 77.1 | 5.2 | -4.4 | 0.0 | 2.459 | 0.74", "12.5 | 13.2 | 114.2 | 6.2 | -5.6 | 0.0 | 2.486 | 0.55", "15.0 | 14.7 | 155.8 | 7.3 | -6.8 | 0.1 | 2.516 | 0.41", "17.5 | 15.8 | 200.7 | 8.2 | -8.1 | 0.2 | 2.546 | 0.3", "20.0 | 16.7 | 247.8 | 9.1 | -9.3 | 0.3 | 2.577 | 0.18", "22.5 | 17.3 | 296.3 | 9.9 | -10.6 | 0.4 | 2.609 | 0.0", "25.0 | 17.5 | 345.0 | 9.9 | -12.4 | 0.4 | 2.636 | 0.0", "27.5 | 17.4 | 393.0 | 9.8 | -14.2 | 0.4 | 2.664 | 0.0", "30.0 | 17.4 | 439.7 | 9.9 | -15.9 | 0.5 | 2.695 | 0.0", "32.5 | 17.1 | 484.6 | 8.9 | -18.1 | 0.3 | 2.719 | 0.0"]}, "tests_of_stability_r2SCAN": {"columns": ["strain_percent", "lowest_phonon", "stiffness_of_the_softest_long_wave_GPa"], "rows": ["22.5 | 1.93 THz at q = (0, 0, 1) | 5.4"]}, "path_PBEsol_strain_percent_and_stress_GPa": "0.0 -0.01; 1.0 1.33; 2.5 3.23; 5.0 6.09; 7.5 8.56; 10.0 10.7; 12.5 12.4; 15.0 13.8; 17.5 14.8; 20.0 15.4; 21.2 15.5; 22.5 15.4; 25.0 14.9", "path_RPBE_strain_percent_and_stress_GPa": "0.0 -0.02; 1.0 1.24; 2.5 2.97; 5.0 5.56; 7.5 7.74; 10.0 9.59; 12.5 11.1; 15.0 12.2; 17.5 13.1; 20.0 13.8; 22.5 14.2; 25.0 14.4; 27.5 14.3; 30.0 14.2; 32.5 14.0", "at_the_highest_stress_r2SCAN": {"space_group": "Imm2 (44)", "stresses_xx_yy_zz_yz_xz_xy_GPa_tension_positive": [-0.01, -0.02, 17.5, 0.0, 0.0, 0.0], "bonds_in_the_cell_with_their_lengths_unstrained_and_here_ang": ["2 Ga–P: 2.36 to 2.64", "2 Ga–P: 2.36 to 2.34"], "structure": {"cell_ang": [[2.389, -1.935, 2.41], [2.389, 1.935, 2.41], [0.0, 0.0, 4.819]], "atoms_ang": ["Ga 0.062 0.000 0.000", "P 1.132 0.000 2.410"]}}, "gaps_there_on_HSE06's_mesh_eV": {"HSE06": 0.34, "r2SCAN": 0.02}, "run_times": ["r²SCAN relaxation of the crystal, in VASP (2 atoms): 172 s on 16 vCPUs (AMD EPYC).", "r²SCAN relaxations along the path, in VASP, 2 runs (2 atoms): 1,216 to 1,248 s each on 16 vCPUs (AMD EPYC).", "r²SCAN single point at the peak, and a trial of moments, in VASP (2 atoms): 418 s on 16 vCPUs (AMD EPYC).", "HSE06 single point at the peak, in VASP (2 atoms): 140 s on 32 vCPUs (AMD EPYC).", "r²SCAN single point at the peak, in VASP (2 atoms): 19 s on 16 vCPUs (AMD EPYC).", "r²SCAN phonons and stiffness of the unstrained crystal, in VASP (32 atoms): 3,391 s on 32 vCPUs (AMD EPYC).", "r²SCAN phonons and stiffness of the strained crystal, in VASP (32 atoms): 6,057 s on 32 vCPUs (AMD EPYC).", "PBEsol relaxation of the crystal, in VASP (2 atoms): 17 s on 16 vCPUs (AMD EPYC).", "PBEsol relaxations along the path, in VASP (2 atoms): 712 s on 16 vCPUs (AMD EPYC).", "RPBE relaxation of the crystal, in VASP (2 atoms): 32 s on 16 vCPUs (AMD EPYC).", "RPBE relaxations along the path, in VASP (2 atoms): 660 s on 16 vCPUs (AMD EPYC)."]}